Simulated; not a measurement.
{"subject": "A substitution in water: the Si–O bond of SiH₂(SiH₃)–OH, attacked in water by water, helped by H₃PO₄, with 3 further water molecules", "context": "The cluster is a free molecule that stands for one site of silicon, with no lattice to hold it. The etchant is met in hot phosphoric acid. Clusters and etchants are crossed systematically, so this needn't be a workable etch, and one step's rate isn't a film's etch rate.", "cluster_smiles": "[SiH3][SiH2:1][OH:2]", "etchant_smiles": "[OH2:3].OP(O)(O)=O", "numbered_atoms": "1 is the centre, 2 leaves it, and 3 or an atom like it attacks. Protons on N, O, S and halogens are free to move, so the names are of the starting forms.", "total_charge": 0, "method": {"search": "A learned potential (OrbMol-v2), with a correction for the solvent that we fitted to DFT, searched at random for the complexes, intermediates and saddles, with protons passing directly or by way of the other molecules. It kept only paths on which the named etchant breaks the named bond, though a water may bind the centre too, and which leave the cluster's other bonds whole. So an attack by another of the molecules, on another bond or on a capping group may be faster. Most of that search ran on a quicker network that we taught to copy the potential, which then refined the lowest. All structures are closed shells, so no path by way of radicals, or of the solid's own electrons and holes, was searched.", "structures_and_vibrations": "B3LYP-D4 in PySCF, in a C-PCM continuum of water with SMD's radii (but at least 2 Å for metals), then converged the lowest candidates, followed each saddle downhill to both its ends by relaxations in short steps, and gave the vibrations, by differences of its forces. Its basis is def2-SVP on H to F, and def2-TZVP on heavier atoms without the main groups' f functions, with diffuse functions on N, chalcogens and halogens. Every structure, vibration and energy here is from DFT or beyond. ", "energies": "Final energies are single points by PySCF, in the def2-TZVPD basis with density fitting, in SMD's continuum of water at 25 °C, with SMD18's radii for Br and I and at least 2 Å for each metal. Elements past Kr have def2's scalar-relativistic core potentials, and there is no other relativity, no spin–orbit coupling and no counterpoise correction. The second continuum is C-PCM, with 1.2 times the van der Waals radii (1.32 Å for H, and at least 2.4 Å for metals) and no surface tensions. The values in a vacuum are on the same structures. There most ions with two or more negative charges don't bind their last electrons, which only the basis holds in.", "charges_and_bond_orders": "Charges, Wiberg's bond orders (both in intrinsic atomic orbitals) and frontier levels are ωB97M-V's in SMD. Atoms are numbered by their lines in that point's own structure, and angles are in degrees.", "free_energies": "A free energy adds to each method's energy the zero-point and thermal terms of a rigid rotor and harmonic oscillator, with Grimme's free-rotor entropy for soft modes, at 1 mol/L. Each state is the lowest arrangement that was found for it, with no symmetry number or entropy of conformers, so values are for one bond. Changes of conformer and of hydrogen bonds, the moves of protons away from an intermediate's centre or within the reactants' and products' complexes, and a metal's uptake of water are all taken to be fast.", "barriers_and_rates": "The barrier is the largest rise in free energy along the path, from the separate reactants, their complex, or any intermediate that is reached before that rise's top. B3LYP-D4, with estimated thermal terms, judges which minima off the path are so reached. But where such a minimum seemed deep enough to raise the barrier, and its way in lay within about 30 kJ/mol of that top, ωB97M-V at 25 °C settles it for all methods. Every method's barrier is along the path that is lowest by ωB97M-V, which needn't be its own lowest. Rates are Eyring's, with no tunnelling or recrossing. The continuum is that of pure water at 25 °C at every temperature, which is a rough stand-in for a hot or concentrated bath, and its own entropy is counted in the energy. Bringing molecules together costs a gas's entropy here, so a barrier from the separate reactants probably grows too fast with temperature, by roughly 15 kJ/mol in 100 K, and these rates give no reliable activation energy."}, "known_errors": "These calculations missed their check against measurements, in every method. On 31 measured rates of molecules in water, ωB97M-V's barriers are 13 kJ/mol (17%) off on average, which is over a hundredfold in rate. It orders 49 of 53 clearly different pairs of molecules' rates rightly, but its differences are about as far off as the measured ones are large. Against 19 etch rates of Si, Ge and their compounds, each taken as one site's barrier, it's 27 kJ/mol (30%) off, and orders only 16 of 21 clear pairs rightly, so it doesn't predict selectivities. Its 22 activation energies are 30 kJ/mol (51%) too low on average. No molecule tested an oxidation, fluoride's attack on Si, or any bond of Si or Ge but Si–O, and nothing tested HfO₂, ZrO₂, a low-k film or any III–V compound but AlN. For Si–O bonds, ωB97M-V's barriers are 13 kJ/mol (19%) too high on average for four methylsiloxanes with H₃O⁺ and OH⁻, but 30 (30%) too low against six etch rates of silica. Water's own path also runs in such a bath, so a barrier above water's doesn't mean that this etchant slows the step. In our own tests, three new searches in place of the one, with an earlier and less thorough way of following them up, moved 102 barriers by 4 kJ/mol (6%) on average, 13 of them by over 10, and by at most 26. Converging and vibrating the structures again in a triple-zeta basis on every atom moved 21 smaller cases' barriers by 1.2 kJ/mol (1.4%) on average, and by at most 4. The forces leave out the grid's response. Adding it, on a finer grid, moved 34 structures' free energies by 0.3 kJ/mol on average (0.4% of a typical barrier), and by at most 3.", "separate_reactants": {"about": "The zero of every level is the cluster alone at 1 mol/L, and the etchant together with its waters at 1 mol/L, each in the continuum.", "cluster": {"centre": "Si2", "centre's_charge": 0.87, "centre's_neighbours": [{"atoms": "Si2–O1", "group": "OH, which leaves", "length_ang": 1.669, "bond_order": 0.75, "charge": -0.92, "hydrogen_bonds_accepted": 0}, {"atoms": "Si2–Si3", "group": "SiH₃", "length_ang": 2.346, "bond_order": 0.99, "charge": 0.37, "angle_from_the_leaving_atom": 106}, {"atoms": "Si2–H5", "group": "H", "length_ang": 1.489, "bond_order": 0.91, "charge": -0.18, "angle_from_the_leaving_atom": 110}, {"atoms": "Si2–H6", "group": "H", "length_ang": 1.489, "bond_order": 0.9, "charge": -0.18, "angle_from_the_leaving_atom": 111}], "highest_filled_eV": -10.13, "lowest_empty_eV": 0.879}, "etchant_with_its_waters": {"molecules": "H₃PO₄ + 4 H₂O", "highest_filled_eV": -11.133}}, "mechanism": "associative: the centre takes a new group, and the bond breaks afterwards", "lowest_path_found": [{"point": "the reactants' complex", "molecules": "H₃PO₄ + Si₂H₆O + 4 H₂O", "free_energy_at_25_C_kJ_per_mol": {"ωB97M-V": 25.9}, "energy_without_thermal_terms_by_ωB97M-V_kJ_per_mol": -31.5, "centre": "Si2", "centre's_charge": 0.85, "centre's_neighbours": [{"atoms": "Si2–O3", "group": "OH, which leaves", "length_ang": 1.672, "bond_order": 0.72, "charge": -0.87, "hydrogen_bonds_accepted": 2}, {"atoms": "Si2–Si1", "group": "SiH₃", "length_ang": 2.351, "bond_order": 0.97, "charge": 0.35, "angle_from_the_leaving_atom": 110}, {"atoms": "Si2–H16", "group": "H", "length_ang": 1.483, "bond_order": 0.93, "charge": -0.15, "angle_from_the_leaving_atom": 106}, {"atoms": "Si2–H17", "group": "H", "length_ang": 1.487, "bond_order": 0.91, "charge": -0.16, "angle_from_the_leaving_atom": 110}]}, {"point": "saddle 1", "what": "Between the two ends of its descents, Si2–O10 forms and H21 moves from O5 to O3.", "unstable_mode_per_cm": "334i", "that_mode_mostly_changes": ["O5–H21", "O3–H21"], "free_energy_at_25_C_kJ_per_mol": {"ωB97M-V": 55.2, "r²SCAN-D4": 52.1, "LC-ωPBE-D3(BJ)": 51.0}, "energy_without_thermal_terms_by_ωB97M-V_kJ_per_mol": 0.9, "note": "By ωB97M-V, with the thermal terms, it lies under a neighbouring minimum, and so is no barrier from that side.", "centre": "Si2", "centre's_charge": 0.8, "centre's_neighbours": [{"atoms": "Si2–O3", "group": "OH₂, which leaves", "length_ang": 1.83, "bond_order": 0.49, "charge": -0.76, "hydrogen_bonds_accepted": 0}, {"atoms": "Si2–Si1", "group": "SiH₃", "length_ang": 2.347, "bond_order": 0.98, "charge": 0.36, "angle_from_the_leaving_atom": 97}, {"atoms": "Si2–O10", "group": "OH₂", "length_ang": 2.156, "bond_order": 0.27, "charge": -0.73, "hydrogen_bonds_accepted": 0, "angle_from_the_leaving_atom": 177}, {"atoms": "Si2–H16", "group": "H", "length_ang": 1.475, "bond_order": 0.93, "charge": -0.15, "angle_from_the_leaving_atom": 95}, {"atoms": "Si2–H17", "group": "H", "length_ang": 1.472, "bond_order": 0.92, "charge": -0.16, "angle_from_the_leaving_atom": 97}], "other_changing_bonds": [{"atoms": "O3–H21", "length_ang": 1.15, "bond_order": 0.47}, {"atoms": "O5–H21", "length_ang": 1.265, "bond_order": 0.36}]}, {"point": "intermediate 1", "what": "an adduct", "molecules": "H₂PO₄⁻ + Si₂H₉O₂⁺ + 3 H₂O", "free_energy_at_25_C_kJ_per_mol": {"ωB97M-V": 62.4, "r²SCAN-D4": 62.5, "LC-ωPBE-D3(BJ)": 58.9}, "energy_without_thermal_terms_by_ωB97M-V_kJ_per_mol": -0.6, "centre": "Si2", "centre's_charge": 0.8, "centre's_neighbours": [{"atoms": "Si2–O3", "group": "OH₂, which leaves", "length_ang": 1.9, "bond_order": 0.43, "charge": -0.72, "hydrogen_bonds_accepted": 0}, {"atoms": "Si2–Si1", "group": "SiH₃", "length_ang": 2.347, "bond_order": 0.98, "charge": 0.36, "angle_from_the_leaving_atom": 94}, {"atoms": "Si2–O10", "group": "OH₂", "length_ang": 2.05, "bond_order": 0.33, "charge": -0.72, "hydrogen_bonds_accepted": 0, "angle_from_the_leaving_atom": 177}, {"atoms": "Si2–H16", "group": "H", "length_ang": 1.475, "bond_order": 0.93, "charge": -0.15, "angle_from_the_leaving_atom": 92}, {"atoms": "Si2–H17", "group": "H", "length_ang": 1.47, "bond_order": 0.92, "charge": -0.15, "angle_from_the_leaving_atom": 94}]}, {"point": "saddle 2", "what": "Between the two ends of its descents, Si2–O3 breaks and H20 moves from O4 to O11.", "unstable_mode_per_cm": "556i", "that_mode_mostly_changes": ["O4–H20", "O11–H20"], "free_energy_at_25_C_kJ_per_mol": {"ωB97M-V": 62.5, "r²SCAN-D4": 57.3, "LC-ωPBE-D3(BJ)": 58.1}, "energy_without_thermal_terms_by_ωB97M-V_kJ_per_mol": 11.6, "centre": "Si2", "centre's_charge": 0.81, "centre's_neighbours": [{"atoms": "Si2–O3", "group": "OH₂, which leaves", "length_ang": 2.728, "bond_order": 0.09, "charge": -0.79, "hydrogen_bonds_accepted": 0}, {"atoms": "Si2–Si1", "group": "SiH₃", "length_ang": 2.347, "bond_order": 0.98, "charge": 0.35, "angle_from_the_leaving_atom": 76}, {"atoms": "Si2–O4", "group": "OH", "length_ang": 1.727, "bond_order": 0.62, "charge": -0.8, "hydrogen_bonds_accepted": 1, "angle_from_the_leaving_atom": 169}, {"atoms": "Si2–H16", "group": "H", "length_ang": 1.472, "bond_order": 0.94, "charge": -0.14, "angle_from_the_leaving_atom": 68}, {"atoms": "Si2–H17", "group": "H", "length_ang": 1.48, "bond_order": 0.93, "charge": -0.14, "angle_from_the_leaving_atom": 83}], "other_changing_bonds": [{"atoms": "O4–H20", "length_ang": 1.213, "bond_order": 0.41}, {"atoms": "O11–H20", "length_ang": 1.2, "bond_order": 0.42}]}, {"point": "the products' complex", "molecules": "H₃PO₄ + Si₂H₆O + 4 H₂O", "free_energy_at_25_C_kJ_per_mol": {"ωB97M-V": 19.6, "r²SCAN-D4": 12.7, "LC-ωPBE-D3(BJ)": 17.8}, "energy_without_thermal_terms_by_ωB97M-V_kJ_per_mol": -34.9, "centre": "Si2", "centre's_charge": 0.86, "centre's_neighbours": [{"atoms": "Si2–O3", "group": "OH₂, which leaves", "length_ang": 5.083, "bond_order": 0, "charge": -0.74, "hydrogen_bonds_accepted": 2}, {"atoms": "Si2–Si1", "group": "SiH₃", "length_ang": 2.348, "bond_order": 0.99, "charge": 0.36}, {"atoms": "Si2–O11", "group": "OH", "length_ang": 1.667, "bond_order": 0.74, "charge": -0.88, "hydrogen_bonds_accepted": 1}, {"atoms": "Si2–H16", "group": "H", "length_ang": 1.488, "bond_order": 0.91, "charge": -0.17}, {"atoms": "Si2–H17", "group": "H", "length_ang": 1.488, "bond_order": 0.91, "charge": -0.17}], "imaginary_modes_counted_as_real_per_cm": ["11i"]}], "barrier": {"at_25_C_kJ_per_mol": {"ωB97M-V": 62.5, "PBE0-D3(BJ)": 61.2, "r²SCAN-D4": 62.5, "LC-ωPBE-D3(BJ)": 58.9}, "range_over_the_methods_kJ_per_mol": 11.8, "that_range_as_percent_of_ωB97M-V's_barrier": 19, "by_ωB97M-V_it_runs": "from the separate reactants to saddle 2", "its_parts_by_ωB97M-V_kJ_per_mol": {"energy_in_a_vacuum": 13.3, "the_continuum": -1.8, "zero_point_energy": 0.4, "thermal_enthalpy": 0.5, "minus_T_times_entropy": 50.0}, "the_same_rise_by_the_structures'_B3LYP-D4_kJ_per_mol": 59.3}, "rates": [{"celsius": 25, "barrier_by_ωB97M-V_kJ_per_mol": 62.5, "log10_of_the_rate_per_second_with_1_mol_per_L_of_etchant": {"ωB97M-V": 1.8, "PBE0-D3(BJ)": 2.1, "r²SCAN-D4": 1.9, "LC-ωPBE-D3(BJ)": 2.5, "ωB97M-V in C-PCM": 0.4}, "log10_of_the_dilute_rate_constant_from_the_separate_reactants_by_ωB97M-V_L_per_mol_s": 1.8}, {"celsius": 80, "barrier_by_ωB97M-V_kJ_per_mol": 72.5, "log10_of_the_rate_per_second_with_1_mol_per_L_of_etchant": {"ωB97M-V": 2.1, "PBE0-D3(BJ)": 2.3, "r²SCAN-D4": 2.1, "LC-ωPBE-D3(BJ)": 2.7, "ωB97M-V in C-PCM": 0.9}}, {"celsius": 160, "barrier_by_ωB97M-V_kJ_per_mol": 87.1, "log10_of_the_rate_per_second_with_1_mol_per_L_of_etchant": {"ωB97M-V": 2.5, "PBE0-D3(BJ)": 2.6, "r²SCAN-D4": 2.5, "LC-ωPBE-D3(BJ)": 2.9, "ωB97M-V in C-PCM": 1.5}}], "starts_in_the_search": 9973, "series": ["Si–OH, with H or SiH₃ on the centre, in which what changes is the number of SiH₃ groups on the centre", "SiH₂(SiH₃)–OH with each etchant"], "structures_ang": {"the separate cluster": ["O 1.200 1.192 0.939", "Si -0.329 0.684 0.506", "Si -0.036 -1.177 -0.893", "H 1.281 1.957 1.530", "H -1.120 0.325 1.715", "H -1.060 1.772 -0.199", "H 0.677 -2.265 -0.173", "H -1.366 -1.682 -1.326", "H 0.752 -0.807 -2.098"], "the reactants' complex": ["Si -1.304 2.292 3.012", "Si -1.281 2.727 0.701", "O -0.491 1.490 -0.100", "O 1.950 0.870 0.641", "O -0.655 -2.575 -1.789", "P 0.876 -2.610 -2.170", "O 1.689 -3.206 -0.956", "O 1.358 -1.117 -2.263", "O 1.091 -3.427 -3.384", "O 1.291 -1.755 1.209", "O -1.209 -1.131 0.331", "O -0.387 0.716 -2.717", "H -2.028 3.367 3.741", "H -1.980 0.995 3.279", "H 0.086 2.215 3.534", "H -2.655 2.753 0.142", "H -0.623 4.029 0.413", "H 0.464 1.294 0.164", "H 1.844 -0.080 0.884", "H 2.561 0.873 -0.113", "H -0.904 -2.016 -0.987", "H 1.598 -2.691 -0.094", "H 0.664 -0.404 -2.497", "H 0.320 -1.600 1.107", "H 1.418 -2.157 2.083", "H -1.080 -0.166 0.166", "H -2.077 -1.228 0.751", "H -0.049 1.434 -3.275", "H -0.490 1.108 -1.815"], "saddle 1": ["Si -1.758 -0.931 -0.814", "Si -1.862 -0.192 1.411", "O -1.121 -1.687 2.163", "O -1.006 2.996 -0.797", "O 1.002 -2.531 1.385", "P 2.010 -1.658 0.649", "O 3.391 -1.995 1.395", "O 1.688 -0.156 1.023", "O 2.138 -1.859 -0.826", "O -2.745 1.612 0.628", "O 1.778 -0.087 -2.814", "O 1.420 1.675 -0.834", "H -1.179 -2.292 -0.940", "H -3.145 -0.958 -1.353", "H -0.963 0.009 -1.641", "H -3.146 -0.316 2.127", "H -0.898 0.786 1.943", "H -1.161 -1.758 3.132", "H -0.828 3.878 -0.436", "H -0.130 2.538 -0.809", "H -0.100 -2.079 1.807", "H 4.172 -1.608 0.964", "H 1.618 0.526 0.281", "H -2.120 2.176 0.077", "H -3.583 1.558 0.141", "H 1.892 -0.794 -2.126", "H 0.938 -0.292 -3.252", "H 2.161 2.301 -0.821", "H 1.538 1.134 -1.665"], "intermediate 1": ["Si -1.717 -0.882 -0.875", "Si -1.918 -0.140 1.342", "O -1.263 -1.755 2.099", "O -0.840 3.022 -0.664", "O 0.982 -2.563 1.383", "P 1.907 -1.684 0.568", "O 3.403 -1.846 1.145", "O 1.475 -0.193 0.893", "O 2.014 -1.938 -0.902", "O -2.633 1.647 0.636", "O 1.882 -0.113 -2.869", "O 1.570 1.703 -0.929", "H -3.077 -0.850 -1.479", "H -0.851 0.036 -1.652", "H -1.189 -2.264 -0.979", "H -3.220 -0.305 2.016", "H -0.918 0.705 2.011", "H -1.335 -1.842 3.065", "H -0.630 3.867 -0.237", "H 0.027 2.555 -0.763", "H -0.301 -2.097 1.814", "H 3.462 -1.780 2.113", "H 1.598 0.513 0.189", "H -1.958 2.209 0.127", "H -3.463 1.659 0.132", "H 1.912 -0.831 -2.181", "H 1.058 -0.266 -3.356", "H 2.342 2.289 -0.899", "H 1.680 1.146 -1.749"], "saddle 2": ["Si -0.613 -1.915 -0.879", "Si -1.062 -1.015 1.241", "O -3.518 -1.266 0.082", "O 0.435 -0.525 1.952", "O 0.909 1.067 -1.032", "P 0.418 2.309 -0.116", "O 0.812 1.916 1.280", "O 1.299 3.562 -0.599", "O -0.998 2.654 -0.432", "O 3.281 -0.331 -0.529", "O 2.521 -1.668 1.564", "O -3.204 1.188 -1.157", "H -1.095 -1.034 -1.970", "H 0.845 -2.143 -1.062", "H -1.294 -3.231 -1.006", "H -1.818 0.247 1.284", "H -1.602 -2.022 2.181", "H -3.797 -1.924 -0.572", "H 0.637 0.459 1.749", "H 1.476 -1.127 1.797", "H 0.625 1.112 -1.960", "H -2.379 1.665 -0.893", "H 2.243 3.496 -0.372", "H 3.982 0.318 -0.359", "H 2.481 0.202 -0.738", "H 3.129 -1.536 2.311", "H 2.906 -1.162 0.769", "H -3.152 1.117 -2.121", "H -3.467 -0.411 -0.413"], "the products' complex": ["Si -0.447 -0.699 -3.109", "Si -2.091 0.741 -2.249", "O 2.414 -0.775 -0.448", "O 0.605 -2.577 0.534", "O 1.322 0.560 2.893", "P 0.026 0.656 2.028", "O 0.545 1.068 0.589", "O -0.631 -0.763 1.897", "O -0.941 1.615 2.623", "O 3.252 -0.958 2.141", "O -1.412 1.624 -1.009", "O -2.726 2.795 0.940", "H 0.832 0.031 -3.311", "H -0.209 -1.843 -2.194", "H -0.909 -1.229 -4.420", "H -2.583 1.660 -3.310", "H -3.261 -0.027 -1.741", "H 1.837 0.002 -0.298", "H 1.284 -2.064 0.034", "H 0.011 -2.938 -0.143", "H 2.070 -0.077 2.596", "H 2.842 -0.648 -1.308", "H -0.133 -1.474 1.355", "H 3.138 -1.873 2.444", "H 3.122 -0.987 1.164", "H -2.006 2.100 -0.350", "H -0.193 1.259 -0.083", "H -2.146 2.388 1.633", "H -3.612 2.434 1.102"]}, "run_times": ["search by a learned potential (OrbMol-v2) plus a model of solvation (29 atoms): 866 s on 32 vCPUs (AMD EPYC).", "convergence of saddles, with the descents to their ends, by B3LYP-D4 in C-PCM water, in PySCF, 3 runs (29 atoms): 977 to 1,456 s each on 8 vCPUs (AMD EPYC).", "relaxation of the lowest candidates by B3LYP-D4 in C-PCM water, in PySCF, 5 runs (20 to 29 atoms): 85 to 987 s each on 8 vCPUs (AMD EPYC, Intel Xeon).", "vibrations by B3LYP-D4 in C-PCM water, in PySCF, 5 runs (29 atoms): 477 to 983 s each on 32 vCPUs (AMD EPYC, Intel Xeon).", "def2-TZVPD single points in PySCF, in four functionals in SMD water, and in ωB97M-V also in C-PCM and a vacuum, 8 runs (29 atoms): 488 to 961 s each on 8 vCPUs (AMD EPYC, Intel Xeon).", "search by a learned potential (OrbMol-v2) plus a model of solvation, 2 runs (3 to 9 atoms): 10 to 26 s each on 4 vCPUs (AMD EPYC).", "relaxation of the lowest candidates by B3LYP-D4 in C-PCM water, in PySCF, 2 runs (3 to 9 atoms): 17 to 35 s each on 4 vCPUs (AMD EPYC).", "vibrations by B3LYP-D4 in C-PCM water, in PySCF, 2 runs (3 to 9 atoms): 7 to 72 s each on 4 vCPUs (AMD EPYC).", "search by a learned potential (OrbMol-v2) plus a model of solvation (20 atoms): 636 s on 16 vCPUs (Intel Xeon).", "vibrations by B3LYP-D4 in C-PCM water, in PySCF (20 atoms): 343 s on 16 vCPUs (AMD EPYC).", "def2-TZVPD single points in PySCF, in four functionals in SMD water, and in ωB97M-V also in C-PCM and a vacuum, 3 runs (3 to 20 atoms): 18 to 464 s each on 4 vCPUs (AMD EPYC, Intel Xeon)."]}